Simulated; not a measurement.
{"material": "Cmm2 V₂MoO₈(010) on Pnma MoO₃(100)", "family": "junctions of semiconductors and insulators", "design": {"substrate": "MoO3", "film": "V2MoO8", "fit": 1}, "method": "One abrupt interface between two stoichiometric slabs in vacuum, at 0 K, with the film strained to the substrate. Indices are on the axes of each space group's standard setting. Each crystal was relaxed beforehand in r²SCAN+rVV10 in VASP. The learned potential PET-MAD ranked its faces and endings, and with D3 chose the arrangement, and but for magnetic metals and some other magnets set the film's thinning and inner displacements and each slab's far face, which DFT holds as they are. r²SCAN+rVV10 in our DFT code (PAW, 480 eV, dipole correction) relaxed up to 6 Å on each side of the interface, and the same atoms of each slab alone, for up to three pairs of endings. The values are those of the pair with the highest work of separation less the cost of its two cuts, which is the potential's less what the bare slabs gain in DFT. Band edges are those of the unstrained bulk crystals in HSE06, plus any spin–orbit shift from r²SCAN in VASP, lined up by the atoms' potentials in each slab's middle, and followed to the interface along any field there.", "check_against_measurements": {"summary": "The valence offsets were compared with published measurements on 103 pairs, whatever face was measured, and the conduction offsets on 40, many of them derived from measured gaps. They were 0.91 and 0.93 eV off (root mean square). Half of the valence offsets were within 0.38 eV, but 19 missed by over 1 eV, and the worst by 3.9 eV. Sorted afterwards, those with a face that is said to be made neutral by a partly filled plane, or with a warning of a field, did no better than predicting no change, and those with a gap of over 6 eV were about 1.2 eV off. The work and the dipole are unchecked. About a fifth of the library was added after this comparison: most of its magnets, ordered alloys and semimetals, every crystal of over 24 atoms, and those with Pr, Nd or a noble gas.", "properties": {"valence offset": {"bar": "missed, with a mean error in a change of 0.92 eV, against a bar of 0.35 and 1.76 for predicting no change", "least_change_taken_as_resolved": "0.95 eV"}, "conduction offset": {"bar": "missed, with a mean error in a change of 0.70 eV, against a bar of 0.35 and 1.42 for predicting no change", "least_change_taken_as_resolved": "0.95 eV"}}}, "known_limit": "Our DFT code often warns that a k-mesh, which is shifted off Γ, lacks the crystal's symmetry. For 107 bulk crystals with that warning, the HSE06 gaps were within 0.1 eV of VASP's. Its effect on the slabs is untested.", "warnings": ["Nothing tests how far the two crystals would react in time, or whether this interface could be grown. Other faces, endings or oxygen contents can give very different values."], "caution": "Some of these results are doubtful; see the notes after them.", "substrate": {"formula": "MoO3", "space_group": "Pnma", "lattice_lengths_A": [13.616, 3.687, 3.901], "face": "(100)", "cells_in_the_ending": 1, "outer_planes_before_relaxing": "O, MoO at 1.8 Å, O at 2.2 Å", "on_the_relaxed_bare_face": "each element's outermost atom lies at a depth of 0.0 Å for O and 1.7 Å for Mo", "hse06_gap_eV": 3.2, "r2scan_rvv10_gap_without_spin_orbit_coupling_eV": 2.25, "spin_orbit_coupling_included": true, "bare_ionisation_energy_eV": 9.57, "bare_electron_affinity_eV": 6.37}, "film": {"formula": "V2MoO8", "space_group": "Cmm2", "lattice_lengths_A": [3.654, 19.198, 3.999], "face": "(010)", "cells_in_the_ending": 1, "outer_planes_before_relaxing": "O, VO at 0.4 Å, O at 2.1 Å", "on_the_relaxed_bare_face": "each element's outermost atom lies at a depth of 0.0 Å for O, 0.4 Å for V and 4.0 Å for Mo", "note": "The lattice lengths are the unstrained crystal's, and the bare levels the strained film's.", "hse06_gap_eV": 1.95, "r2scan_rvv10_gap_without_spin_orbit_coupling_eV": 1.01, "spin_orbit_coupling_included": true, "bare_ionisation_energy_eV": 8.07, "bare_electron_affinity_eV": 6.12}, "fit": "1 cell of V₂MoO₈(010) on 1 of MoO₃(100), with [100] along [010], in 14.4 Å² and 57 atoms; the film is strained by +0.9% and −2.4% in the plane and −0.3% along its normal", "values": {"valence_offset_eV": 1.92, "conduction_offset_eV": 0.66, "work_of_separation_J_per_m2": 0.5, "shortest_distance_across_A": 2.27, "interface_dipole_eV": 0.41, "alignment": "staggered (type II), with the lower conduction edge in MoO₃ and the higher valence edge in V₂MoO₈"}, "standard_errors": {"valence_offset_eV": 0.05, "conduction_offset_eV": 0.05, "interface_dipole_eV": 0.05}, "definitions": {"valence_offset_eV": "The film's valence edge less the substrate's.", "conduction_offset_eV": "The film's conduction edge less the substrate's.", "work_of_separation_J_per_m2": "The energy to part the interface into two relaxed slabs, with the film still strained.", "shortest_distance_across_A": "The shortest distance between an atom of the substrate and one of the film.", "interface_dipole_eV": "How far joining raises the film's levels against the substrate's, from where a common vacuum level puts them.", "standard_errors": "Rough allowances for tied endings, a field in a slab, charge in r²SCAN's bands or a semimetal's gap on the k-mesh. They aren't statistical, and leave out the method's own error."}, "search": ["the learned potential PET-MAD, with D3's dispersion, relaxed 32 placings, and has a work of separation of 0.50 J/m² for this one", "MoO₃ ends, before relaxing and in one cell of its face, in O, MoO at 1.8 Å, O at 2.2 Å", "V₂MoO₈ ends, before relaxing and in one cell of its face, in O, VO at 0.4 Å, O at 2.1 Å"], "other_endings": [], "bonding": "shortest distance across 2.27 Å (V–O, the film's atom first); contacts within 1.17 times their covalent radii and 0.7 Å of both atoms' shortest: V–O 7.0 per nm² at 2.27 Å", "structure": {"cell_A": [[3.687, 0.0, 0.0], [0.0, 3.901, 0.0], [0.0, 0.0, 64.0]], "symbols": "O Mo O O O O Mo O O Mo O O O O Mo O O Mo O O O O Mo O O V O O Mo O O O O V O O V O O Mo O O O O V O O V O O Mo O O O O V O", "substrate_atoms": 24, "positions_from_the_learned_potential_A": [[0.92, 0.11, 7.54], [0.92, 0.28, 9.19], [0.92, 2.02, 9.41], [2.76, 3.89, 9.73], [0.92, 0.0, 11.57], [2.76, 1.88, 11.87], [2.76, 3.61, 12.1], [2.77, 3.77, 13.76], [0.92, 1.82, 14.36], [0.92, 1.65, 16.02], [0.92, 3.82, 16.25], [2.77, 1.95, 16.55], [0.92, 1.95, 18.38], [2.77, 0.08, 18.68], [2.77, 2.25, 18.91], [2.77, 2.08, 20.57], [0.92, 0.13, 21.17], [0.92, 0.26, 22.82], [0.92, 2.0, 23.1], [2.76, 3.88, 23.38], [0.92, 3.87, 25.33], [2.77, 1.85, 25.62], [2.76, 3.57, 25.85], [2.74, 3.73, 27.53], [1.01, 3.81, 56.46], [2.63, 3.52, 56.08], [2.8, 1.92, 56.35], [2.71, 3.67, 54.34], [2.88, 3.38, 52.47], [2.8, 1.68, 52.47], [0.93, 3.71, 52.47], [2.71, 3.67, 50.61], [2.72, 1.72, 48.88], [2.7, 3.29, 48.87], [0.87, 3.61, 48.48], [2.71, 3.61, 46.9], [0.84, 3.3, 46.51], [0.88, 1.73, 46.51], [0.86, 3.67, 44.77], [1.03, 3.37, 42.9], [0.94, 1.67, 42.9], [2.77, 3.7, 42.9], [0.86, 3.67, 41.03], [0.88, 1.72, 39.3], [0.85, 3.29, 39.29], [2.71, 3.61, 38.91], [0.86, 3.61, 37.33], [2.69, 3.3, 36.93], [2.72, 1.73, 36.93], [2.71, 3.67, 35.2], [2.91, 3.38, 33.3], [2.82, 1.67, 33.33], [0.95, 3.71, 33.36], [2.7, 3.64, 31.48], [2.65, 1.82, 29.53], [2.5, 3.42, 29.71], [0.87, 3.71, 29.49]], "relaxed_positions_A": [[0.92, 0.11, 7.54], [0.92, 0.28, 9.19], [0.92, 2.02, 9.41], [2.76, 3.89, 9.73], [0.92, 0.0, 11.57], [2.76, 1.88, 11.87], [2.76, 3.61, 12.1], [2.77, 3.77, 13.76], [0.92, 1.82, 14.36], [0.92, 1.65, 16.02], [0.92, 3.82, 16.25], [2.77, 1.95, 16.55], [0.92, 1.95, 18.38], [2.77, 0.08, 18.68], [2.77, 2.25, 18.91], [2.77, 2.08, 20.57], [0.92, 0.13, 21.17], [0.92, 0.3, 22.83], [0.92, 2.03, 23.05], [2.76, 3.91, 23.37], [0.92, 3.9, 25.18], [2.77, 1.88, 25.51], [2.77, 3.62, 25.71], [2.76, 3.78, 27.38], [0.98, 3.79, 56.36], [2.6, 3.5, 55.97], [2.78, 1.9, 56.24], [2.68, 3.65, 54.23], [2.86, 3.36, 52.37], [2.77, 1.66, 52.37], [0.91, 3.68, 52.36], [2.68, 3.64, 50.5], [2.69, 1.7, 48.77], [2.67, 3.27, 48.76], [0.84, 3.59, 48.38], [2.68, 3.59, 46.79], [0.82, 3.28, 46.4], [0.85, 1.7, 46.4], [0.84, 3.65, 44.67], [1.01, 3.35, 42.8], [0.92, 1.65, 42.79], [2.74, 3.68, 42.8], [0.84, 3.64, 40.93], [0.85, 1.7, 39.2], [0.83, 3.27, 39.19], [2.68, 3.59, 38.8], [0.84, 3.59, 37.22], [2.66, 3.28, 36.83], [2.69, 1.7, 36.83], [2.68, 3.65, 35.09], [2.9, 3.39, 33.22], [2.82, 1.68, 33.21], [0.93, 3.72, 33.25], [2.68, 3.66, 31.36], [2.69, 1.87, 29.39], [2.54, 3.48, 29.62], [0.9, 3.78, 29.33]], "largest_force_eV_per_A": 0.068}, "notes_on_the_results": {"warnings": ["The slab of V₂MoO₈ carries a field, by which its levels are put 0.36 eV higher at the interface than in its middle. The values are less sure for that.", "Alone, the slab of V₂MoO₈ has states deep in its gap, as a face that isn't fully reconstructed does. Its bare levels, the dipole and the work may therefore be far from a real surface's, and so may the line-up where the crystals hardly bond.", "The joined cell has next to no gap in r²SCAN, so the offsets depend on how the states there are filled."]}, "run_times": ["structure search with the learned potential PET-MAD and D3 (57 atoms): 104 s on 16 vCPUs (Intel Xeon).", "r²SCAN+rVV10 potentials and edges of a bulk crystal in our DFT code, 2 runs (11 to 16 atoms): 6 to 14 s each on 16 vCPUs (AMD EPYC, Intel Xeon).", "HSE06 band edges of a bulk crystal in our DFT code, 2 runs (11 to 16 atoms): 13 to 19 s each on 16 vCPUs (Intel Xeon).", "r²SCAN+rVV10 relaxation of a slab in our DFT code, 3 runs (24 to 57 atoms): 29 to 531 s each on 16 vCPUs (AMD EPYC).", "r²SCAN+rVV10 single point of a slab in our DFT code, 3 runs (24 to 57 atoms): 7 to 47 s each on 16 vCPUs (AMD EPYC)."]}